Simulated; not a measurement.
{"subject": "Diffusion of S in place of Ni, with one Ni vacancy, along the coincidence interface of NiAl(110) with Si-terminated 3C-SiC(111)", "series": ["Vacancies, alone or with a guest, diffusing along the coincidence interface of NiAl(110) with Si-terminated 3C-SiC(111), in which the moving element changes", "Diffusion of S in place of Ni, with one Ni vacancy, along interfaces of NiAl (CsCl type), in which the liner or cap changes"], "method": "Plane-wave PAW r²SCAN, at a cutoff of 480 eV, with no spin–orbit coupling, zero-point energy, tunnelling or entropy. The periodic cell has 232 sites and one defect, 8.1 Å from its images. Its size is fixed, as are the atoms at its second interface, 12.2 Å away through the NiAl and 10.3 Å on the other side. The perfect crystal's cell has 128 sites, and meshes that are about as dense. A learned potential proposed the defect's forms and the hops between them, some of several atoms at once, from 4.5 Å into the NiAl, where heights are negative, to 1.0 Å beyond the interface. The guest wasn't tried on the sites of the SiC or inside that, where it may lie lower. An optimiser of ours then relaxed on r²SCAN's forces the forms that might be lowest, and the forms and saddles of the lowest routes, aiming at 0.03 eV/Å, on 3 k-points and with a Gaussian smearing of 0.25 eV. Those runs had no spin. It passed by those of the host's hops that the potential, corrected by the case's DFT results, put about 0.3 eV or more under their route's top. Hops in which atoms pass from site to site in a ring round the cell, or that take an antisite about half its width from the rest of the defect, were left out. Each relaxed hop was traced from end to end, in steps that move no atom by more than about 1 Å, so a short one may have no points but its ends and its top. No frequencies were calculated. Each energy is a single point on 22 k-points, with a search for lower electronic states, extrapolated from a smearing of 0.15 eV. There the program solves a few k-points and interpolates to the rest, and the search's trials take a coarser mesh. The other methods are such single points on r²SCAN's deciding structures, on 22 k-points, scaled to their own volume of NiAl: PBEsol (390 eV, lengths × 0.9993) and RPBE (390 eV, lengths × 1.0186). Lengths, charges and moments are r²SCAN's. A route is a chain of hops that carries S on without end, at least partly along the named direction, and its migration barrier is its highest point over that defect's lowest form. A guest and its vacancy or extra atom travel together, within about half the cell's width, so routes on which they part are left out. Of the host's atoms only Ni was sent from site to site, so forms and routes with antisites weren't sought, though any that turned up count. They could raise or lower the barrier. Each migration barrier counts from the lowest state in its own cell, so where the interface binds the mover it can have a higher one than the crystal and still carry more.", "known_errors": "In random cases without a gap, a second search, twice as hard and on another potential, changed the easiest direction's value by 0.03 eV on average (2% of the mean value), and by over 0.1 eV in 4 of 32, and the other direction's by 0.02 eV on average (1% of the mean value), and by over 0.1 eV in 3 of 32. In tests, mostly of metals' grain boundaries, a new search in a cell of about twice the area changed the easiest direction's value by 0.15 eV on average (8% of the mean value), and by over 0.1 eV in 7 of 12, and the other direction's by 0.13 eV on average (6% of the mean value), and by over 0.1 eV in 3 of 11. One ordered boundary or interface at 0 K isn't a real one, which is more disordered and has many routes. ", "lab_check": "This sort missed its lab check, of activation energies along wires' interfaces. Differences between liners or caps were off by 0.39 eV, or 128% of their measured size. Real liners and caps are often amorphous, and ours are crystals.", "clean_interface": {"method": "r²SCAN", "surface_cells_of_wire_and_partner": [10, 14], "angle_between_their_shortest_lattice_vectors_deg": 10.9, "wire_strain_percent": 0, "partner_principal_strains_percent": [1.4, -0.6], "wire_thickness_A": 12.2, "partner_thickness_A": 10.4, "wire_atoms_in_a_full_layer": 20, "wire_atoms_added_at_the_interface": 0, "wires_outer_layers": [{"atoms": 20, "spacing_from_the_partners_first_layer_A": 2.3}], "pairs_across_the_interface": {"Al-C": {"shortest_A": 3.08}, "Al-Si": {"shortest_A": 2.46, "within_2.78_A": {"pairs_per_nm2": 5.2, "mean_A": 2.58}}, "Ni-C": {"shortest_A": 2.21, "within_2.4_A": {"pairs_per_nm2": 0.9, "mean_A": 2.21}}, "Ni-Si": {"shortest_A": 2.33, "within_2.82_A": {"pairs_per_nm2": 11.2, "mean_A": 2.45}}}, "work_of_separation_J_m2": 3.04, "work_of_adhesion_against_a_perfect_face_J_m2": 3.04, "work_of_parting_one_layer_within_the_wire_J_m2": 3.46, "found_by": "learned potentials' searches over translations and the number of the wire's formula units, with the lowest forms relaxed in r²SCAN. The orientation and termination were chosen, and the interface was kept sharp."}, "in_the_perfect_crystal": [{"defect": "S in place of Ni, with one Ni vacancy", "searched": {"PET-MAD": {"starts": 20, "forms": 8, "paths": 120}, "r²SCAN": {"forms": 2, "paths": 4, "further_tops_looked_at": 3}}, "forms": [{"form": "A", "S": {"neighbours_A": {"Al": [2.38, 2.38, 2.38, 2.38]}, "next_atom_beyond_those_A": 2.77, "Voronoi_volume_A3": 13.5, "from_the_nearest_Ni_site_A": 0.43, "Bader_charge_e": -1.9}, "emptiest_Ni_site_before_it_was_emptied": {"neighbours_A": {"Al": [2.48, 2.48, 2.48, 2.48, 2.48, 2.48, 2.48, 2.48], "Ni": [2.86, 2.86, 2.86, 2.86, 2.86, 2.86]}, "next_atom_beyond_those_A": 4.05, "Voronoi_volume_A3": 11.7}, "nearest_atom_to_that_site_now_A": 2.42, "S_to_that_A": 2.44, "over_the_lowest_form_eV": {"r²SCAN": 0.0}}, {"form": "B", "S": {"neighbours_A": {"Al": [2.42, 2.44, 2.54, 2.54, 2.56, 2.57, 2.71, 2.74], "Ni": [2.79, 2.8, 2.92, 2.97, 3.1, 3.11]}, "next_atom_beyond_those_A": 3.83, "Voronoi_volume_A3": 12.8, "from_the_nearest_Ni_site_A": 0.22, "Bader_charge_e": -1.77}, "emptiest_Ni_site_before_it_was_emptied": {"neighbours_A": {"Al": [2.48, 2.48, 2.48, 2.48, 2.48, 2.48, 2.48, 2.48], "Ni": [2.86, 2.86, 2.86, 2.86, 2.86, 2.86]}, "next_atom_beyond_those_A": 4.05, "Voronoi_volume_A3": 11.7}, "nearest_atom_to_that_site_now_A": 2.36, "S_to_that_A": 4.27, "over_the_lowest_form_eV": {"r²SCAN": 0.31}}], "main_hops": [{"hop": 1, "between_forms": ["A", "A"], "atoms_that_move_A": [["S", 2.01]], "S_at_the_top": {"neighbours_A": {"Al": [2.23, 2.23, 2.23, 2.24]}, "next_atom_beyond_those_A": 3.3, "Voronoi_volume_A3": 15.5, "Bader_charge_e": -1.84}, "top_over_its_two_ends_eV": {"r²SCAN": [0.7, 0.7]}, "top_over_the_lowest_form_eV": {"r²SCAN": 0.7}}, {"hop": 2, "between_forms": ["B", "A"], "atoms_that_move_A": [["Ni", 2.94]], "Ni_at_the_top": {"neighbours_A": {"S": [2.22], "Al": [2.23, 2.26, 2.31, 2.35]}, "next_atom_beyond_those_A": 2.95, "Voronoi_volume_A3": 14.7}, "top_over_its_two_ends_eV": {"r²SCAN": [2.37, 2.67]}, "top_over_the_lowest_form_eV": {"r²SCAN": 2.67}}], "lowest_route_in_any_direction": {"hops_in_a_repeat": 7, "repeat_A": 2.86, "highest_hop": 2, "migration_barrier_eV": {"r²SCAN": 2.67, "PBEsol": 2.5, "RPBE": 2.31}}}], "at_the_interface": [{"defect": "S in place of Ni, with one Ni vacancy", "searched": {"PET-MAD": {"starts": 278, "forms": 342, "paths": 473}, "r²SCAN": {"forms": 35, "paths": 23, "further_tops_looked_at": 9}}, "forms": [{"form": "A", "S": {"height_A": -0.7, "neighbours_A": {"Si": [2.13], "Ni": [2.26], "Al": [2.35, 2.49, 2.6]}, "next_atom_beyond_those_A": 3.11, "Voronoi_volume_A3": 15.3, "from_the_nearest_Ni_site_A": 0.97, "Bader_charge_e": -1.63}, "emptiest_Ni_site_before_it_was_emptied": {"height_A": -0.95, "neighbours_A": {"Al": [2.43, 2.46, 2.47, 2.6, 2.61, 2.66], "Si": [2.59, 2.6], "Ni": [2.81, 2.81]}, "next_atom_beyond_those_A": 3.06, "Voronoi_volume_A3": 13.1}, "nearest_atom_to_that_site_now_A": 2.12, "S_to_that_A": 4.37, "over_the_lowest_form_eV": {"r²SCAN": 0.0}}, {"form": "B", "S": {"height_A": -0.71, "neighbours_A": {"Si": [2.15], "Ni": [2.26], "Al": [2.33, 2.58, 2.61]}, "next_atom_beyond_those_A": 3.07, "Voronoi_volume_A3": 15.5, "from_the_nearest_Ni_site_A": 1.03, "Bader_charge_e": -1.59}, "emptiest_Ni_site_before_it_was_emptied": {"height_A": -1.09, "neighbours_A": {"Al": [2.38, 2.41, 2.51, 2.53, 2.57, 2.59], "Si": [2.4], "Ni": [2.81, 2.88, 2.94]}, "next_atom_beyond_those_A": 3.02, "Voronoi_volume_A3": 13.1}, "nearest_atom_to_that_site_now_A": 1.79, "S_to_that_A": 4.02, "over_the_lowest_form_eV": {"r²SCAN": 0.03}}, {"form": "C", "S": {"height_A": -0.72, "neighbours_A": {"Si": [2.16], "Ni": [2.28], "Al": [2.4, 2.45, 2.63]}, "next_atom_beyond_those_A": 3.06, "Voronoi_volume_A3": 15.2, "from_the_nearest_Ni_site_A": 0.82, "Bader_charge_e": -1.62}, "emptiest_Ni_site_before_it_was_emptied": {"height_A": -0.42, "neighbours_A": {"C": [2.21], "Si": [2.42, 2.42, 2.43], "Al": [2.53, 2.55, 2.6, 2.65], "Ni": [2.83, 2.88]}, "next_atom_beyond_those_A": 3.02, "Voronoi_volume_A3": 13.0}, "nearest_atom_to_that_site_now_A": 2.18, "S_to_that_A": 4.56, "over_the_lowest_form_eV": {"r²SCAN": 0.41}}, {"form": "D", "S": {"height_A": -0.71, "neighbours_A": {"Si": [2.14], "Al": [2.35, 2.37, 2.67]}, "next_atom_beyond_those_A": 3.05, "Voronoi_volume_A3": 17.1, "from_the_nearest_Ni_site_A": 0.87, "Bader_charge_e": -1.71}, "emptiest_Ni_site_before_it_was_emptied": {"height_A": -1.2, "neighbours_A": {"Al": [2.34, 2.43, 2.47, 2.49, 2.52, 2.52], "Si": [2.41], "Ni": [2.81, 2.84, 2.84, 2.92]}, "next_atom_beyond_those_A": 3.35, "Voronoi_volume_A3": 12.7}, "nearest_atom_to_that_site_now_A": 2.1, "S_to_that_A": 2.2, "over_the_lowest_form_eV": {"r²SCAN": 0.81}}, {"form": "E", "S": {"height_A": -0.7, "neighbours_A": {"Si": [2.13], "Ni": [2.27], "Al": [2.38, 2.41]}, "next_atom_beyond_those_A": 2.72, "Voronoi_volume_A3": 15.2, "from_the_nearest_Ni_site_A": 0.8, "Bader_charge_e": -1.61}, "emptiest_Ni_site_before_it_was_emptied": {"height_A": -3.3, "neighbours_A": {"Al": [2.42, 2.44, 2.44, 2.47, 2.47, 2.48, 2.49, 2.52], "Ni": [2.79, 2.79, 2.79, 2.84, 2.85]}, "next_atom_beyond_those_A": 3.58, "Voronoi_volume_A3": 11.6}, "nearest_atom_to_that_site_now_A": 2.28, "S_to_that_A": 3.89, "over_the_lowest_form_eV": {"r²SCAN": 1.22}}, {"form": "F", "S": {"height_A": -0.72, "neighbours_A": {"Si": [2.16], "Ni": [2.17, 2.33], "Al": [2.27]}, "next_atom_beyond_those_A": 2.65, "Voronoi_volume_A3": 14.9, "from_the_nearest_Ni_site_A": 1.51}, "emptiest_Ni_site_before_it_was_emptied": {"height_A": -3.3, "neighbours_A": {"Al": [2.42, 2.44, 2.44, 2.47, 2.47, 2.48, 2.49, 2.52], "Ni": [2.79, 2.79, 2.79, 2.84, 2.85]}, "next_atom_beyond_those_A": 3.58, "Voronoi_volume_A3": 11.6}, "nearest_atom_to_that_site_now_A": 1.07, "S_to_that_A": 3.33, "host_atoms_well_off_their_sites": 3, "over_the_lowest_form_eV": {"r²SCAN": 2.84}}], "main_hops": [{"hop": 1, "between_forms": ["F", "E"], "atoms_that_move_A": [["S", 3.02], ["Al", 1.39], ["Ni", 1.1], ["Ni", 1.06], ["Al", 0.91]], "S_at_the_top": {"height_A": -0.53, "neighbours_A": {"Al": [2.25, 2.29], "Si": [2.28]}, "next_atom_beyond_those_A": 2.57, "Voronoi_volume_A3": 15.4}, "top_over_its_two_ends_eV": {"r²SCAN": [0.66, 2.29]}, "top_over_the_lowest_form_eV": {"r²SCAN": 3.51}}, {"hop": 2, "between_forms": ["D", "C"], "atoms_that_move_A": [["Ni", 3.97]], "Ni_at_the_top": {"height_A": 0.09, "neighbours_A": {"Si": [2.08, 2.1], "C": [2.11], "Al": [2.17, 2.19]}, "next_atom_beyond_those_A": 2.61, "Voronoi_volume_A3": 12.6, "Bader_charge_e": -1.62}, "top_over_its_two_ends_eV": {"r²SCAN": [2.71, 3.11]}, "top_over_the_lowest_form_eV": {"r²SCAN": 3.52}}], "lowest_route_along_[001]": {"highest_hop": 2, "migration_barrier_eV": {"r²SCAN": 3.52, "PBEsol": 3.42, "RPBE": 3.1}}, "lowest_route_along_[1-10]": {"highest_hop": 2, "migration_barrier_eV": {"r²SCAN": 3.52, "PBEsol": 3.42, "RPBE": 3.1}}}], "result": {"in the perfect crystal": {"migration_barrier_eV": {"r²SCAN": 2.67, "PBEsol": 2.5, "RPBE": 2.31}}, "along [001]": {"migration_barrier_eV": {"r²SCAN": 3.52, "PBEsol": 3.42, "RPBE": 3.1}}, "along [1-10]": {"migration_barrier_eV": {"r²SCAN": 3.52, "PBEsol": 3.42, "RPBE": 3.1}}, "segregation_energy_eV_negative_if_bound": {"r²SCAN": -2.7, "PBEsol": -2.24, "RPBE": -2.32}, "easiest_top_over_the_lowest_state_in_the_perfect_crystal_eV": {"r²SCAN": 0.82, "PBEsol": 1.18, "RPBE": 0.78}, "easiest_direction_less_the_perfect_crystal_eV": {"r²SCAN": 0.84, "PBEsol": 0.92, "RPBE": 0.79}, "agreement": "The methods agree on the sign. In r²SCAN, PBEsol and RPBE the migration barrier is higher along the interface. They span 0.13 eV, or 14% of the largest.", "with_the_segregation_energy_counted": {"about": "That difference plus the segregation energy is the change in the activation energy of the flux that this defect carries, while it's dilute and in equilibrium with the perfect crystal. A strongly bound one soon fills its sites, and then gains less. Another defect may carry more.", "easiest_direction_less_the_perfect_crystal_eV": {"r²SCAN": -1.86, "PBEsol": -1.32, "RPBE": -1.53}, "agreement": "The methods agree on the sign. In r²SCAN, PBEsol and RPBE that flux has a lower activation energy along the interface. They span 0.54 eV, or 29% of the largest."}, "log10_rates": {"about": "The common logarithm of (kT/h) exp(−E/kT), per second, with that migration barrier as E. The prefactor is assumed, and entropies and correlation are left out, so it may be off by a few powers of ten. It's for a defect that is already there.", "at_100_C": {"easiest direction": {"r²SCAN": -34.7, "PBEsol": -33.3, "RPBE": -29.0, "spread": 5.7}, "perfect crystal": {"r²SCAN": -23.2, "PBEsol": -20.9, "RPBE": -18.3, "spread": 4.9}}, "at_400_C": {"easiest direction": {"r²SCAN": -13.2, "PBEsol": -12.5, "RPBE": -10.1, "spread": 3.1}, "perfect crystal": {"r²SCAN": -6.8, "PBEsol": -5.6, "RPBE": -4.1, "spread": 2.7}}}}, "structures": {"of": "S in place of Ni, with one Ni vacancy, at the interface, relaxed in r²SCAN", "cell_A": [[0.0, 8.0993, 0.0], [-14.3177, 0.0, 0.0], [-0.8607, 0.5559, 22.5271]], "interface_at_z_A": 11.26, "symbols": "Al Al Al Al Al Al Al Al Al Al Si Si Si Si Si Si Si Si Si Si Si Si Si Si C C C C C C C C C C C C C C Ni Ni Ni Ni Ni Ni Ni Ni Ni Ni Al Al Al Al Al Al Al Al Al Al Al Al Al Al Al Al Al Al Al Al Al Al Al Al Al Al Al Al Al Al Al Al Al Al Al Al Al Al Al Al Al Al Al Al Al Al Al Al Al Al Si Si Si Si Si Si Si Si Si Si Si Si Si Si C C C C C C C C C C C C C C Si Si Si Si Si Si Si Si Si Si Si Si Si Si C C C C C C C C C C C C C C Si Si Si Si Si Si Si Si Si Si Si Si Si Si C C C C C C C C C C C C C C Ni Ni Ni Ni Ni Ni Ni Ni Ni Ni Ni Ni Ni Ni Ni Ni Ni Ni Ni Ni Ni Ni Ni Ni Ni Ni Ni Ni Ni Ni Ni Ni Ni Ni Ni Ni Ni Ni Ni Ni Ni Ni Ni Ni Ni Ni Ni Ni S", "lowest_form_A": [[3.6, -5.19, 22.38], [4.56, -1.76, 0.01], [6.37, -5.08, 22.5], [7.32, -1.6, 0.0], [9.15, -5.04, 22.47], [9.3, -0.97, 22.52], [12.08, -5.1, 22.45], [12.23, -1.12, 22.46], [0.71, -5.25, 22.44], [0.87, -1.23, 22.45], [12.34, -2.33, 19.96], [1.07, -2.9, 19.98], [4.13, -3.46, 20.0], [7.25, -4.01, 20.0], [10.3, -4.6, 19.94], [13.34, -5.19, 19.94], [2.07, -5.78, 19.99], [5.16, -6.37, 20.08], [8.26, -6.94, 20.05], [11.32, -7.52, 19.98], [0.05, 0.02, 19.97], [3.09, -0.55, 20.0], [6.19, -1.16, 19.96], [9.28, -1.75, 19.97], [-0.62, -3.47, 20.56], [2.45, -4.05, 20.63], [5.53, -4.59, 20.65], [8.61, -5.18, 20.53], [11.64, -5.78, 20.58], [0.36, -6.33, 20.63], [3.43, -6.91, 20.68], [6.54, -7.54, 20.73], [9.64, 0.0, 20.66], [12.68, -0.56, 20.57], [1.4, -1.14, 20.51], [4.49, -1.73, 20.64], [7.57, -2.28, 20.61], [10.65, -2.88, 20.56], [3.3, -7.8, 0.06], [3.07, -3.89, 0.06], [5.9, -7.74, 0.18], [5.03, -3.13, 22.41], [8.5, -7.68, 0.1], [8.68, -3.48, 0.05], [10.6, -7.08, 22.41], [11.54, -3.57, 0.05], [-0.55, -7.27, 22.4], [0.19, -3.8, 0.05], [4.47, -3.71, 1.99], [4.47, -7.75, 2.09], [7.27, -3.66, 1.99], [7.28, -7.69, 2.1], [10.14, -3.64, 1.98], [10.14, -7.67, 1.94], [13.04, -3.68, 1.95], [13.04, -7.72, 1.84], [1.62, -3.72, 1.98], [1.62, -7.77, 1.91], [4.44, -1.66, 4.02], [4.44, -5.69, 4.04], [7.3, -1.65, 4.04], [7.31, -5.68, 4.04], [10.18, -1.63, 3.97], [10.16, -5.69, 3.98], [13.07, -1.64, 3.93], [13.01, -5.7, 3.95], [1.58, -1.65, 3.96], [1.58, -5.7, 3.99], [4.43, -7.7, 6.04], [4.44, -3.66, 6.04], [7.34, -7.7, 6.04], [7.3, -3.68, 6.04], [10.21, -7.72, 5.97], [10.15, -3.68, 5.97], [13.03, -7.71, 5.93], [13.04, -3.66, 5.96], [1.53, -7.7, 5.97], [1.57, -3.66, 6.0], [4.41, -5.65, 8.11], [4.46, -1.6, 8.05], [7.36, -5.69, 8.12], [7.34, -1.65, 8.03], [10.21, -5.72, 8.13], [10.2, -1.66, 7.99], [12.94, -5.69, 8.03], [13.07, -1.64, 8.05], [1.53, -5.65, 8.01], [1.55, -1.58, 8.0], [4.45, -3.57, 10.07], [4.53, -7.67, 10.02], [7.33, -3.63, 10.04], [7.39, -7.74, 10.02], [10.18, -3.71, 10.0], [10.22, -7.77, 10.02], [12.9, -3.65, 9.98], [12.97, -7.77, 10.04], [1.44, -3.38, 10.02], [1.34, -7.93, 10.04], [3.11, -0.68, 12.37], [6.15, -1.22, 12.35], [9.19, -1.76, 12.31], [12.26, -2.31, 12.31], [1.07, -2.94, 12.45], [4.14, -3.52, 12.5], [7.17, -4.1, 12.49], [10.22, -4.67, 12.48], [13.37, -5.25, 12.38], [2.1, -5.83, 12.7], [5.19, -6.37, 12.38], [8.23, -6.94, 12.43], [11.29, -7.55, 12.46], [0.07, -0.04, 12.44], [4.47, -1.77, 13.1], [7.53, -2.34, 13.06], [10.58, -2.9, 13.02], [13.65, -3.49, 13.0], [2.43, -4.08, 13.16], [5.49, -4.67, 13.14], [8.54, -5.23, 13.12], [11.64, -5.8, 13.06], [0.38, -6.41, 13.12], [3.48, -7.0, 13.06], [6.52, -7.56, 13.04], [9.58, -0.03, 13.04], [12.66, -0.6, 13.04], [1.41, -1.2, 13.09], [1.41, -1.18, 14.97], [4.48, -1.76, 14.98], [7.54, -2.33, 14.95], [10.59, -2.91, 14.92], [13.66, -3.49, 14.92], [2.43, -4.06, 15.02], [5.5, -4.66, 15.01], [8.55, -5.23, 15.0], [11.63, -5.8, 14.96], [0.37, -6.39, 15.0], [3.48, -6.98, 14.97], [6.52, -7.55, 14.94], [9.58, -0.02, 14.94], [12.66, -0.6, 14.94], [2.78, -2.32, 15.61], [5.84, -2.91, 15.6], [8.91, -3.48, 15.58], [11.97, -4.05, 15.54], [0.71, -4.64, 15.58], [3.8, -5.24, 15.62], [6.86, -5.82, 15.62], [9.93, -6.38, 15.58], [12.98, -6.96, 15.57], [1.76, -7.54, 15.59], [4.83, -0.01, 15.6], [7.89, -0.59, 15.57], [10.95, -1.17, 15.55], [-0.3, -1.75, 15.56], [-0.29, -1.74, 17.46], [2.78, -2.32, 17.49], [5.85, -2.9, 17.48], [8.91, -3.47, 17.46], [11.98, -4.04, 17.44], [0.72, -4.63, 17.47], [3.8, -5.22, 17.51], [6.87, -5.8, 17.52], [9.93, -6.38, 17.47], [12.99, -6.95, 17.46], [1.75, -7.53, 17.48], [4.83, 0.0, 17.49], [7.9, -0.58, 17.47], [10.96, -1.16, 17.45], [1.08, -2.9, 18.08], [4.15, -3.47, 18.11], [7.22, -4.04, 18.1], [10.29, -4.62, 18.05], [13.33, -5.2, 18.06], [2.08, -5.78, 18.11], [5.17, -6.37, 18.17], [8.23, -6.96, 18.13], [11.29, -7.52, 18.08], [0.04, 0.02, 18.07], [3.13, -0.57, 18.11], [6.19, -1.15, 18.09], [9.26, -1.72, 18.08], [12.33, -2.31, 18.06], [3.04, -5.77, 1.97], [3.08, -1.7, 1.92], [5.84, -5.71, 1.97], [5.9, -1.64, 2.02], [8.67, -5.64, 1.94], [8.72, -1.59, 2.02], [11.54, -5.67, 1.88], [11.62, -1.63, 1.93], [0.14, -5.73, 1.92], [0.21, -1.68, 1.86], [3.02, -3.68, 4.0], [3.0, -7.72, 4.01], [5.87, -3.67, 4.0], [5.87, -7.72, 4.09], [8.72, -3.65, 3.98], [8.75, -7.73, 4.01], [11.61, -3.65, 3.97], [11.62, -7.74, 3.89], [0.15, -3.69, 3.97], [0.15, -7.7, 3.87], [3.0, -1.62, 6.03], [3.0, -5.69, 6.08], [5.88, -1.62, 6.05], [5.88, -5.71, 6.09], [8.75, -1.64, 6.01], [8.77, -5.7, 6.07], [11.62, -1.66, 5.97], [11.58, -5.67, 6.03], [0.13, -1.64, 6.02], [0.11, -5.67, 6.0], [2.98, -7.69, 7.97], [2.96, -3.55, 8.04], [5.9, -7.69, 8.01], [5.86, -3.68, 8.1], [8.82, -7.76, 8.01], [8.78, -3.68, 8.03], [11.64, -7.81, 7.95], [11.59, -3.62, 7.92], [0.1, -7.63, 7.99], [0.11, -3.68, 8.02], [3.08, -1.42, 10.05], [5.87, -5.73, 10.11], [5.98, -1.53, 10.02], [8.79, -5.79, 10.27], [8.85, -1.67, 10.01], [11.54, -5.79, 10.81], [11.6, -1.72, 10.02], [-0.17, -5.59, 10.05], [2.02, -5.74, 10.57]], "top_of_the_easiest_route_A": [[3.6, -5.19, 22.38], [4.56, -1.76, 0.01], [6.37, -5.08, 22.5], [7.32, -1.6, 0.0], [9.15, -5.04, 22.47], [9.3, -0.97, 22.52], [12.08, -5.1, 22.45], [12.23, -1.12, 22.46], [0.71, -5.25, 22.44], [0.87, -1.23, 22.45], [12.34, -2.33, 19.96], [1.07, -2.9, 19.98], [4.13, -3.46, 20.0], [7.25, -4.01, 20.0], [10.3, -4.6, 19.94], [13.34, -5.19, 19.94], [2.07, -5.78, 19.99], [5.16, -6.37, 20.08], [8.26, -6.94, 20.05], [11.32, -7.52, 19.98], [0.05, 0.02, 19.97], [3.09, -0.55, 20.0], [6.19, -1.16, 19.96], [9.28, -1.75, 19.97], [-0.62, -3.47, 20.56], [2.45, -4.05, 20.63], [5.53, -4.59, 20.65], [8.61, -5.18, 20.53], [11.64, -5.78, 20.58], [0.36, -6.33, 20.63], [3.43, -6.91, 20.68], [6.54, -7.54, 20.73], [9.64, 0.0, 20.66], [12.68, -0.56, 20.57], [1.4, -1.14, 20.51], [4.49, -1.73, 20.64], [7.57, -2.28, 20.61], [10.65, -2.88, 20.56], [3.3, -7.8, 0.06], [3.07, -3.89, 0.06], [5.9, -7.74, 0.18], [5.03, -3.13, 22.41], [8.5, -7.68, 0.1], [8.68, -3.48, 0.05], [10.6, -7.08, 22.41], [11.54, -3.57, 0.05], [-0.55, -7.27, 22.4], [0.19, -3.8, 0.05], [4.46, -3.71, 1.97], [4.46, -7.74, 2.08], [7.26, -3.65, 1.98], [7.27, -7.69, 2.1], [10.13, -3.63, 1.98], [10.12, -7.67, 1.94], [13.02, -3.67, 1.95], [13.03, -7.72, 1.83], [1.6, -3.72, 1.96], [1.61, -7.77, 1.9], [4.4, -1.65, 4.03], [4.42, -5.68, 4.01], [7.28, -1.64, 4.04], [7.26, -5.67, 4.0], [10.16, -1.62, 3.99], [10.14, -5.68, 3.96], [13.05, -1.62, 3.94], [13.0, -5.69, 3.93], [1.56, -1.64, 3.96], [1.55, -5.69, 3.96], [4.38, -7.7, 6.02], [4.39, -3.65, 6.02], [7.28, -7.71, 6.02], [7.22, -3.66, 5.97], [10.18, -7.7, 5.94], [10.14, -3.66, 5.94], [13.02, -7.69, 5.93], [13.02, -3.64, 5.94], [1.51, -7.69, 5.97], [1.55, -3.64, 5.98], [4.38, -5.66, 8.04], [4.36, -1.61, 8.06], [7.25, -5.72, 8.07], [7.28, -1.66, 8.05], [10.13, -5.71, 7.96], [10.18, -1.63, 7.96], [12.95, -5.64, 8.05], [13.01, -1.57, 8.06], [1.5, -5.63, 7.99], [1.51, -1.57, 8.09], [4.35, -3.62, 10.03], [4.36, -7.68, 10.03], [7.16, -3.7, 10.0], [7.23, -7.8, 10.03], [9.98, -3.8, 9.77], [10.32, -7.55, 10.01], [13.12, -3.48, 9.93], [13.04, -7.66, 10.01], [1.53, -3.57, 10.02], [1.54, -7.6, 10.0], [3.14, -0.67, 12.4], [6.18, -1.21, 12.35], [9.27, -1.75, 12.66], [12.46, -2.34, 12.55], [1.08, -2.88, 12.46], [4.15, -3.48, 12.48], [7.2, -4.06, 12.48], [10.16, -4.77, 12.6], [13.41, -5.23, 12.3], [2.14, -5.81, 12.32], [5.2, -6.37, 12.37], [8.22, -6.96, 12.42], [11.32, -7.56, 12.44], [0.09, -0.1, 12.4], [4.51, -1.76, 13.11], [7.56, -2.32, 13.1], [10.63, -2.95, 13.12], [13.77, -3.52, 13.14], [2.44, -4.08, 13.06], [5.51, -4.65, 13.1], [8.5, -5.25, 13.16], [11.66, -5.83, 13.04], [0.43, -6.42, 13.0], [3.49, -6.98, 13.01], [6.53, -7.56, 13.05], [9.61, 0.0, 13.11], [12.69, -0.6, 13.08], [1.46, -1.18, 13.13], [1.44, -1.18, 14.99], [4.5, -1.75, 14.98], [7.55, -2.33, 14.99], [10.65, -2.94, 15.0], [13.73, -3.51, 14.99], [2.45, -4.08, 14.96], [5.51, -4.65, 14.98], [8.55, -5.23, 15.04], [11.67, -5.81, 14.96], [0.42, -6.4, 14.92], [3.48, -6.97, 14.92], [6.53, -7.54, 14.95], [9.6, -0.0, 15.0], [12.68, -0.61, 14.98], [2.8, -2.34, 15.6], [5.86, -2.91, 15.6], [8.92, -3.48, 15.6], [12.02, -4.08, 15.58], [0.76, -4.67, 15.59], [3.81, -5.23, 15.59], [6.86, -5.81, 15.63], [9.95, -6.37, 15.6], [13.03, -6.96, 15.56], [1.78, -7.53, 15.58], [4.84, -0.01, 15.59], [7.9, -0.58, 15.6], [10.97, -1.17, 15.58], [-0.27, -1.76, 15.59], [-0.27, -1.74, 17.48], [2.79, -2.33, 17.48], [5.86, -2.9, 17.49], [8.92, -3.47, 17.48], [12.0, -4.06, 17.46], [0.75, -4.64, 17.47], [3.81, -5.22, 17.5], [6.87, -5.8, 17.52], [9.94, -6.37, 17.49], [13.01, -6.95, 17.45], [1.76, -7.53, 17.47], [4.83, 0.0, 17.48], [7.9, -0.57, 17.48], [10.97, -1.16, 17.47], [1.09, -2.91, 18.08], [4.16, -3.48, 18.11], [7.22, -4.04, 18.11], [10.3, -4.62, 18.06], [13.36, -5.21, 18.07], [2.1, -5.79, 18.11], [5.17, -6.37, 18.16], [8.24, -6.95, 18.13], [11.31, -7.52, 18.09], [0.06, 0.02, 18.08], [3.14, -0.57, 18.1], [6.2, -1.15, 18.1], [9.27, -1.72, 18.09], [12.34, -2.31, 18.07], [3.03, -5.77, 1.96], [3.06, -1.7, 1.93], [5.83, -5.71, 1.96], [5.88, -1.63, 2.02], [8.66, -5.64, 1.92], [8.71, -1.59, 2.02], [11.53, -5.67, 1.88], [11.61, -1.62, 1.93], [0.13, -5.72, 1.92], [0.2, -1.68, 1.86], [2.99, -3.68, 3.97], [2.97, -7.69, 3.99], [5.83, -3.65, 3.97], [5.83, -7.72, 4.07], [8.7, -3.65, 3.96], [8.72, -7.71, 4.02], [11.59, -3.65, 3.96], [11.6, -7.72, 3.88], [0.14, -3.67, 3.94], [0.13, -7.69, 3.87], [2.94, -1.6, 6.05], [2.96, -5.67, 6.0], [5.81, -1.6, 6.05], [5.82, -5.71, 6.04], [8.7, -1.63, 6.05], [8.69, -5.68, 6.0], [11.62, -1.62, 5.98], [11.61, -5.66, 6.0], [0.12, -1.63, 6.01], [0.1, -5.65, 5.97], [2.93, -7.64, 7.99], [2.92, -3.64, 8.04], [5.85, -7.73, 8.0], [5.82, -3.65, 8.06], [8.75, -7.7, 7.94], [8.66, -3.73, 7.88], [11.59, -7.7, 7.97], [11.55, -3.62, 7.91], [0.07, -7.61, 7.99], [0.08, -3.63, 7.96], [2.84, -5.64, 10.01], [2.98, -1.47, 10.14], [5.71, -5.79, 10.06], [5.79, -1.57, 10.04], [8.6, -5.89, 10.2], [11.47, -3.74, 11.36], [0.05, -5.57, 10.02], [0.26, -1.47, 10.31], [9.38, -1.58, 10.51]]}, "run_times": ["search for forms and paths on the learned potential PET-MAD, 2 runs (127 to 231 atoms): 33 to 9,869 s each on 16 vCPUs (AMD EPYC, AMD EPYC 9755).", "r²SCAN relaxations of forms, paths and saddles in the DFT code, 75 runs (127 to 231 atoms): 77 to 3,977 s each on 8 vCPUs (AMD EPYC, AMD EPYC 9755, Intel Xeon).", "search for forms and paths on the learned potential PET-MAD, 16 runs (127 to 231 atoms): 2 to 1,521 s each on 8 vCPUs (AMD EPYC, AMD EPYC 9755, Intel Xeon).", "r²SCAN single point, with a search for lower electronic states, in the DFT code, 12 runs (127 to 231 atoms): 35 to 64 s each on one H100.", "PBEsol stresses of the perfect crystal, for its lattice, in the DFT code (2 atoms): 5 s on 16 vCPUs (AMD EPYC).", "PBEsol single point, with a search for lower electronic states, in the DFT code, 6 runs (127 to 231 atoms): 20 to 28 s each on one H100.", "RPBE stresses of the perfect crystal, for its lattice, in the DFT code (2 atoms): 7 s on 16 vCPUs (AMD EPYC).", "RPBE single point, with a search for lower electronic states, in the DFT code, 6 runs (127 to 231 atoms): 19 to 26 s each on one H100.", "r²SCAN single point, with a search for lower electronic states, in the DFT code, 2 runs (128 to 232 atoms): 32 to 51 s each on one H200.", "PBEsol single point, with a search for lower electronic states, in the DFT code, 2 runs (128 to 232 atoms): 17 to 26 s each on one H200.", "RPBE single point, with a search for lower electronic states, in the DFT code, 2 runs (128 to 232 atoms): 20 to 22 s each on one H200.", "r²SCAN relaxations of forms, paths and saddles in the DFT code, 2 runs (127 atoms): 9 to 20 s each on one H100.", "force constants on the learned potential PET-MAD, from which DFT's optimiser starts (127 atoms): 69 s on 8 vCPUs (AMD EPYC 9755)."]}